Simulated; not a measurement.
{"formula": "CsLiSi2O5", "space_group": "P2_1", "property": "Bader charges", "method": {"name": "r²SCAN, with Bader's analysis of the density", "program": "our DFT code", "known_error": "In our tests on over 100 crystals, our DFT code's and VASP's mean charges of an element differed by 0.01 e in the median, and by about 0.3 e at most, in perchlorates, where our DFT code's match a calculation with all the electrons."}, "notes": ["Sites are numbered by element in the order of the structure's list, and are given only where an element's atoms differ by 0.05 e or more.", "A Bader charge is not an oxidation state: in a salt it's usually smaller, and in an alloy it also counts how the atoms share the space.", "Our own script averages the atoms' charges, and gives any maximum of the density on a bond between two like atoms of a non-metal or metalloid to those atoms.", "The remaining notes are on the crystal's structure and ground state.", "The gap in r²SCAN is typically 20 to 30% too narrow, by our tests."], "values": {"mean_charges_e": {"Cs": 0.87, "Li": 0.9, "Si": 3.33, "O": -1.69}, "charges_of_unlike_sites_e": {"O1": -1.67, "O2": -1.65, "O3": -1.7, "O4": -1.71, "O5": -1.7}, "mean_basin_volumes_Å3": {"Cs": 32.6, "Li": 3.2, "Si": 2.8, "O": 17.4}}, "structure": {"cell": {"a": 6.244, "b": 4.938, "c": 8.377, "beta": 95.42}, "sites": [["Cs", "2a", 0.0385, 0, 0.178], ["Li", "2a", 0.1282, 0.0071, 0.5858], ["Si", "2a", 0.3726, 0.4799, 0.4353], ["Si", "2a", 0.4482, 0.0418, 0.8883], ["O", "2a", 0.1535, 0.3624, 0.4855], ["O", "2a", 0.2123, 0.994, 0.8095], ["O", "2a", 0.369, 0.493, 0.2389], ["O", "2a", 0.4154, 0.7958, 0.4985], ["O", "2a", 0.4821, 0.3537, 0.9541]], "relaxed_in": "r²SCAN", "starting_structure": "a guess, made by putting other elements into another crystal's structure, and relaxing or resizing it with learned potentials"}, "ground_state": {"method": "r²SCAN", "program": "our DFT code", "energy_above_hull_meV_per_atom": 0, "magnetic_order": "none"}, "run_times": {"this_property": ["Our DFT code, r²SCAN single point with Bader charges (18 atoms, 150 k-points): 10 s on 16 vCPUs (AMD EPYC)."]}}